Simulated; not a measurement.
{"formula": "Y2NiAg3", "space_group": "Pmm2", "property": "orbital make-up of the electronic states", "method": {"name": "r²SCAN, with Löwdin's projections of the states", "program": "our DFT code", "known_error": "In our tests on 61 crystals, our DFT code and VASP agreed within 0.05 eV on a centre and 1 point on a share nine times in ten, but another choice of orbitals often changes a share by 10 to 60% of itself, and typically moves a centre by 0.1 eV, or by 0.3 for an early metal's d and 0.7 for a metal's p."}, "notes": ["Our DFT code projects the states on free atoms' orbitals, made orthogonal by Löwdin's method, and our own script averages over energy, so counts and shares are approximate.", "A shell's centre is the mean energy of the middle 80% of its filled states, over all its element's atoms, and its marks are the means around their 10% and 90% points. Its count includes its share of the bonds, so a formally empty shell has one too.", "Energies are from the Fermi level, and states are counted down to −12 eV, or −17 for Y 4d. A shell may have gaps between its marks, so its centre is a mean and needn't be a level. Weight in a distant band can pull a mark far out, and the centre too.", "Densities of states are of both spins, and are converged to about 5%, except beside narrow peaks and in dips. Those at the Fermi level are averaged over about 0.1 eV, so beside a steep edge they take in its tail.", "The rest of the states lies in shells that aren't named, such as most elements' outer s, or in no orbital, as between the atoms. Most metals' empty p shells aren't projected on, so their neighbours' counts and shares take in part of that weight.", "The d shell of Y is wide enough to take in part of the neighbours' states, so its weight in the filled states and at the Fermi level can be too high."], "values": {"filled_shells": {"Y 4d": {"electrons_per_atom": 2.1, "centre_eV": -2.14, "lower_mark_eV": -5.4, "upper_mark_eV": -0.2}, "Ni 3d": {"electrons_per_atom": 8.9, "centre_eV": -1.39, "lower_mark_eV": -2.2, "upper_mark_eV": -0.8}, "Ag 4d": {"electrons_per_atom": 9.8, "centre_eV": -5.18, "lower_mark_eV": -6.0, "upper_mark_eV": -4.1}}, "states_at_the_fermi_level_per_eV_per_atom": 0.71, "mean_states_per_eV_per_atom_in_ranges_from_the_fermi_level": {"−1.5 to 0 eV": 1.02, "−0.3 to 0 eV": 0.7, "0 to 0.3 eV": 0.65, "0 to 1.5 eV": 0.75}, "shares_at_the_fermi_level_percent": {"Y 4d": 52, "Ni 3d": 12, "Ag 4d": 3, "the rest": 33}, "states_at_the_fermi_level_per_eV_per_atom_of_its_element": {"Y 4d": 1.11, "Ni 3d": 0.49, "Ag 4d": 0.047}}, "structure": {"cell": {"a": 3.48, "b": 4.58, "c": 7.87}, "sites": [["Y", "1a", 0, 0, 0], ["Y", "1b", 0, 0.5, 0.4456], ["Ni", "1c", 0.5, 0, 0.2925], ["Ag", "1c", 0.5, 0, 0.619], ["Ag", "1d", 0.5, 0.5, 0.1393], ["Ag", "1d", 0.5, 0.5, 0.7979]], "relaxed_in": "r²SCAN", "starting_structure": "a guess, made by putting other elements into a known structure and scaling its cell"}, "ground_state": {"method": "r²SCAN", "program": "our DFT code", "energy_above_hull_meV_per_atom": 112, "magnetic_order": "none"}, "notes_on_the_results": {"notes": ["Within 1.5 eV of the Fermi level the density of states, per eV and atom and averaged over about 0.1 eV, is highest (2.35) at −1.35 eV. It stays above half of that from −1.73 to −1.07 eV, which reaches beyond those 1.5 eV. Within 1.5 eV of the Fermi level it is lowest (0.46) at −0.70 eV."]}, "run_times": {"this_property": ["Our DFT code, r²SCAN single point with density of states (6 atoms, 400 k-points, 2,394-point k-mesh for the density of states): 31 s on 16 vCPUs (AMD EPYC)."]}}